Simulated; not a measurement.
{"material": "I4₁/amd CaCrO₄(100) on Fm-3m Rb₂SnCl₆(111)", "family": "junctions of semiconductors and insulators", "design": {"substrate": "Rb2SnCl6", "film": "CaCrO4", "fit": 1}, "method": "One abrupt interface between two stoichiometric slabs in vacuum, at 0 K, with the film strained to the substrate. Indices are on the axes of each space group's standard setting. Each crystal was relaxed beforehand in r²SCAN+rVV10 in VASP. The learned potential PET-MAD ranked its faces and endings, and with D3 chose the arrangement, and but for magnetic metals and some other magnets set the film's thinning and inner displacements and each slab's far face, which DFT holds as they are. r²SCAN+rVV10 in our DFT code (PAW, 480 eV, dipole correction) relaxed up to 6 Å on each side of the interface, and the same atoms of each slab alone, for up to three pairs of endings. The values are those of the pair with the highest work of separation less the cost of its two cuts, which is the potential's less what the bare slabs gain in DFT. Band edges are those of the unstrained bulk crystals in HSE06, plus any spin–orbit shift from r²SCAN in VASP, lined up by the atoms' potentials in each slab's middle, and followed to the interface along any field there.", "check_against_measurements": {"summary": "The valence offsets were compared with published measurements on 103 pairs, whatever face was measured, and the conduction offsets on 40, many of them derived from measured gaps. They were 0.91 and 0.93 eV off (root mean square). Half of the valence offsets were within 0.38 eV, but 19 missed by over 1 eV, and the worst by 3.9 eV. Sorted afterwards, those with a face that is said to be made neutral by a partly filled plane, or with a warning of a field, did no better than predicting no change, and those with a gap of over 6 eV were about 1.2 eV off. The work and the dipole are unchecked. About a fifth of the library was added after this comparison: most of its magnets, ordered alloys and semimetals, every crystal of over 24 atoms, and those with Pr, Nd or a noble gas.", "properties": {"valence offset": {"bar": "missed, with a mean error in a change of 0.92 eV, against a bar of 0.35 and 1.76 for predicting no change", "least_change_taken_as_resolved": "0.95 eV"}, "conduction offset": {"bar": "missed, with a mean error in a change of 0.70 eV, against a bar of 0.35 and 1.42 for predicting no change", "least_change_taken_as_resolved": "0.95 eV"}}}, "known_limit": "Our DFT code often warns that a k-mesh, which is shifted off Γ, lacks the crystal's symmetry. For 107 bulk crystals with that warning, the HSE06 gaps were within 0.1 eV of VASP's. Its effect on the slabs is untested.", "warnings": ["Nothing tests how far the two crystals would react in time, or whether this interface could be grown. Other faces, endings or oxygen contents can give very different values."], "substrate": {"formula": "Rb2SnCl6", "space_group": "Fm-3m", "lattice_lengths_A": [10.023, 10.023, 10.023], "face": "(111)", "cells_in_the_ending": 1, "outer_planes_before_relaxing": "RbCl₃, Sn at 1.4 Å, RbCl₃ at 2.9 Å", "on_the_relaxed_bare_face": "each element's outermost atom lies at a depth of 0.0 Å for Cl, 0.2 Å for Rb and 1.4 Å for Sn", "hse06_gap_eV": 3.78, "r2scan_rvv10_gap_without_spin_orbit_coupling_eV": 2.93, "spin_orbit_coupling_included": true, "bare_ionisation_energy_eV": 7.71, "bare_electron_affinity_eV": 3.94}, "film": {"formula": "CaCrO4", "space_group": "I4_1/amd", "lattice_lengths_A": [7.217, 7.217, 6.256], "face": "(100)", "cells_in_the_ending": 1, "outer_planes_before_relaxing": "O₂, Ca₂Cr₂O₄ at 1.3 Å, O₂ at 2.6 Å", "on_the_relaxed_bare_face": "each element's outermost atom lies at a depth of 0.0 Å for O, 1.2 Å for Cr and 1.4 Å for Ca", "note": "The lattice lengths are the unstrained crystal's, and the bare levels the strained film's.", "hse06_gap_eV": 3.56, "r2scan_rvv10_gap_without_spin_orbit_coupling_eV": 2.47, "spin_orbit_coupling_included": false, "bare_ionisation_energy_eV": 8.65, "bare_electron_affinity_eV": 5.09}, "fit": "2 cells of CaCrO₄(100) on 2 of Rb₂SnCl₆(111), with [010] along [10-1], in 87.0 Å² and 192 atoms; the film is strained by −1.8% and −1.9% in the plane and +1.0% along its normal", "values": {"valence_offset_eV": -0.08, "conduction_offset_eV": -0.29, "work_of_separation_J_per_m2": 0.41, "shortest_distance_across_A": 2.79, "interface_dipole_eV": 0.86, "alignment": "between types I and II, as the two valence edges are nearly level"}, "standard_errors": {}, "definitions": {"valence_offset_eV": "The film's valence edge less the substrate's.", "conduction_offset_eV": "The film's conduction edge less the substrate's.", "work_of_separation_J_per_m2": "The energy to part the interface into two relaxed slabs, with the film still strained.", "shortest_distance_across_A": "The shortest distance between an atom of the substrate and one of the film.", "interface_dipole_eV": "How far joining raises the film's levels against the substrate's, from where a common vacuum level puts them."}, "search": ["the learned potential PET-MAD, with D3's dispersion, relaxed 32 placings, and has a work of separation of 0.39 J/m² for this one", "Rb₂SnCl₆ ends, before relaxing and in one cell of its face, in RbCl₃, Sn at 1.4 Å, RbCl₃ at 2.9 Å", "CaCrO₄ ends, before relaxing and in one cell of its face, in O₂, Ca₂Cr₂O₄ at 1.3 Å, O₂ at 2.6 Å"], "other_endings": [], "bonding": "shortest distance across 2.79 Å (O–Rb, the film's atom first); contacts within 1.17 times their covalent radii and 0.7 Å of both atoms' shortest: O–Rb 4.6 per nm² at 2.79–2.82 Å, Ca–Cl 2.3 per nm² at 3.24 Å", "structure": {"cell_A": [[7.087, 0.0, 0.0], [0.0, 12.275, 0.0], [0.0, 0.0, 53.76]], "symbols": "Rb Cl Cl Cl Sn Cl Cl Cl Rb Rb Cl Cl Cl Sn Cl Cl Cl Rb Rb Cl Cl Cl Sn Cl Cl Cl Rb Rb Cl Cl Cl Sn Cl Cl Cl Rb Rb Cl Cl Cl Sn Cl Cl Cl Rb Rb Cl Cl Cl Sn Cl Cl Cl Rb Rb Cl Cl Cl Sn Cl Cl Cl Rb Rb Cl Cl Cl Sn Cl Cl Cl Rb O O Ca Ca Cr Cr O O O O O O O O Ca Ca Cr Cr O O O O O O O O Ca Ca Cr Cr O O O O O O O O Ca Ca Cr Cr O O O O O O O O Ca Ca Cr Cr O O O O O O O O Ca Ca Cr Cr O O O O O O O O Ca Ca Cr Cr O O O O O O O O Ca Ca Cr Cr O O O O O O O O Ca Ca Cr Cr O O O O O O O O Ca Ca Cr Cr O O O O O O", "substrate_atoms": 72, "positions_from_the_learned_potential_A": [[7.09, 4.09, 7.37], [5.34, 1.0, 7.21], [3.54, 4.13, 7.2], [1.74, 1.01, 7.2], [0.0, 12.28, 8.58], [5.26, 5.15, 10.03], [7.08, 1.98, 10.03], [1.83, 5.14, 10.03], [3.54, 2.05, 10.1], [0.0, 0.0, 12.97], [1.82, 3.04, 13.01], [3.54, 0.05, 13.01], [5.27, 3.04, 13.01], [3.54, 2.05, 14.42], [5.27, 1.05, 15.83], [3.54, 4.04, 15.83], [1.82, 1.05, 15.83], [0.0, 4.09, 15.87], [3.54, 2.05, 18.76], [5.36, 5.09, 18.8], [0.0, 2.1, 18.8], [1.73, 5.09, 18.8], [0.0, 4.09, 20.21], [1.73, 3.09, 21.62], [0.0, 6.09, 21.62], [5.36, 3.09, 21.62], [0.0, 0.0, 21.65], [0.01, 4.11, 24.52], [5.34, 0.91, 24.57], [3.56, 4.14, 24.74], [1.72, 0.91, 24.53], [0.0, 0.07, 26.07], [5.23, 5.29, 27.62], [0.02, 2.19, 27.18], [1.77, 5.28, 27.53], [3.53, 2.07, 27.25], [3.54, 10.23, 7.37], [1.8, 7.14, 7.21], [7.09, 10.27, 7.2], [5.28, 7.15, 7.2], [3.55, 6.14, 8.58], [1.72, 11.28, 10.03], [3.54, 8.12, 10.03], [5.37, 11.28, 10.03], [0.0, 8.19, 10.1], [3.54, 6.14, 12.97], [5.36, 9.18, 13.01], [0.0, 6.19, 13.01], [1.73, 9.18, 13.01], [0.0, 8.18, 14.42], [1.73, 7.19, 15.83], [0.0, 10.18, 15.83], [5.36, 7.19, 15.83], [3.54, 10.23, 15.87], [0.0, 8.18, 18.76], [1.82, 11.23, 18.8], [3.54, 8.23, 18.8], [5.27, 11.23, 18.8], [3.54, 10.23, 20.21], [5.27, 9.23, 21.62], [3.54, 12.22, 21.62], [1.82, 9.23, 21.62], [3.54, 6.14, 21.65], [3.54, 10.25, 24.52], [1.83, 7.05, 24.53], [7.06, 10.28, 24.74], [5.3, 7.04, 24.57], [3.54, 6.21, 26.08], [1.77, 11.41, 27.53], [3.53, 8.33, 27.19], [5.39, 11.43, 27.61], [0.01, 8.22, 27.25], [5.32, 2.04, 46.56], [1.77, 2.56, 46.56], [1.78, 4.58, 45.19], [5.32, 0.02, 45.19], [5.32, 3.07, 45.33], [1.78, 1.54, 45.32], [4.03, 4.09, 45.39], [3.07, 0.51, 45.38], [6.61, 4.09, 45.38], [0.49, 0.52, 45.36], [1.79, 2.48, 43.97], [5.3, 2.13, 43.97], [1.78, 5.13, 42.94], [5.31, 5.61, 42.94], [5.31, 1.56, 41.66], [1.78, 3.05, 41.66], [1.76, 12.27, 41.64], [5.34, 4.62, 41.64], [0.48, 1.0, 41.67], [6.62, 3.61, 41.67], [3.07, 0.97, 41.61], [4.03, 3.65, 41.61], [5.4, 5.59, 40.33], [1.7, 5.16, 40.32], [5.24, 2.09, 39.35], [1.86, 2.52, 39.35], [1.79, 4.63, 38.01], [5.31, 12.26, 38.02], [5.34, 3.05, 38.02], [1.76, 1.57, 38.01], [4.06, 4.05, 38.02], [3.04, 0.57, 38.01], [6.65, 4.05, 38.02], [0.45, 0.56, 38.01], [1.85, 2.52, 36.68], [5.24, 2.09, 36.68], [1.7, 5.16, 35.7], [5.4, 5.59, 35.71], [5.31, 1.56, 34.38], [1.79, 3.05, 34.38], [1.75, 12.26, 34.39], [5.35, 4.62, 34.39], [0.48, 1.0, 34.36], [6.62, 3.61, 34.37], [3.06, 0.97, 34.41], [4.03, 3.64, 34.41], [5.34, 5.61, 33.09], [1.8, 5.14, 33.08], [5.42, 2.1, 32.09], [1.71, 2.5, 32.09], [1.76, 4.6, 30.79], [5.35, 12.27, 30.79], [5.3, 3.06, 30.76], [1.8, 1.54, 30.76], [4.02, 4.08, 30.85], [3.09, 0.51, 30.82], [6.6, 4.06, 30.58], [0.51, 0.54, 30.6], [1.93, 2.56, 29.52], [5.15, 2.04, 29.52], [5.32, 8.17, 46.56], [1.77, 8.7, 46.56], [1.78, 10.72, 45.19], [5.32, 6.16, 45.19], [5.32, 9.21, 45.33], [1.78, 7.67, 45.32], [4.03, 10.23, 45.39], [3.07, 6.65, 45.38], [6.61, 10.22, 45.38], [0.49, 6.65, 45.36], [1.79, 8.62, 43.97], [5.3, 8.27, 43.97], [1.78, 11.27, 42.94], [5.31, 11.75, 42.94], [5.31, 7.7, 41.66], [1.78, 9.19, 41.66], [1.76, 6.13, 41.64], [5.34, 10.76, 41.64], [0.48, 7.14, 41.67], [6.62, 9.75, 41.67], [3.07, 7.1, 41.61], [4.03, 9.79, 41.61], [5.4, 11.73, 40.33], [1.7, 11.3, 40.32], [5.24, 8.23, 39.35], [1.86, 8.66, 39.35], [1.79, 10.77, 38.01], [5.31, 6.12, 38.02], [5.34, 9.18, 38.02], [1.76, 7.7, 38.01], [4.06, 10.18, 38.02], [3.04, 6.71, 38.01], [6.65, 10.19, 38.02], [0.45, 6.7, 38.01], [1.85, 8.66, 36.68], [5.24, 8.23, 36.68], [1.7, 11.3, 35.7], [5.4, 11.73, 35.71], [5.31, 7.69, 34.38], [1.77, 9.19, 34.38], [1.77, 6.13, 34.39], [5.32, 10.76, 34.39], [0.49, 7.14, 34.34], [6.6, 9.75, 34.33], [3.07, 7.1, 34.43], [4.02, 9.78, 34.44], [5.28, 11.75, 33.09], [1.77, 11.27, 33.08], [5.18, 8.24, 32.09], [1.89, 8.63, 32.08], [1.79, 10.74, 30.8], [5.29, 6.14, 30.79], [5.33, 9.2, 30.77], [1.75, 7.68, 30.76], [4.04, 10.21, 30.55], [3.05, 6.67, 30.57], [6.62, 10.22, 30.88], [0.47, 6.65, 30.84], [1.6, 8.7, 29.52], [5.5, 8.18, 29.53]], "relaxed_positions_A": [[7.09, 4.09, 7.37], [5.34, 1.0, 7.21], [3.54, 4.13, 7.2], [1.74, 1.01, 7.2], [0.0, 12.28, 8.58], [5.26, 5.15, 10.03], [7.08, 1.98, 10.03], [1.83, 5.14, 10.03], [3.54, 2.05, 10.1], [0.0, 0.0, 12.97], [1.82, 3.04, 13.01], [3.54, 0.05, 13.01], [5.27, 3.04, 13.01], [3.54, 2.05, 14.42], [5.27, 1.05, 15.83], [3.54, 4.04, 15.83], [1.82, 1.05, 15.83], [0.0, 4.09, 15.87], [3.54, 2.05, 18.76], [5.36, 5.09, 18.8], [0.0, 2.1, 18.8], [1.73, 5.09, 18.8], [0.0, 4.09, 20.21], [1.73, 3.09, 21.62], [0.0, 6.09, 21.62], [5.36, 3.09, 21.62], [0.0, 0.0, 21.65], [0.01, 4.11, 24.5], [5.34, 0.9, 24.58], [3.56, 4.14, 24.76], [1.73, 0.9, 24.54], [0.01, 0.07, 26.08], [5.23, 5.29, 27.64], [0.02, 2.2, 27.19], [1.77, 5.28, 27.55], [3.53, 2.07, 27.24], [3.54, 10.23, 7.37], [1.8, 7.14, 7.21], [7.09, 10.27, 7.2], [5.28, 7.15, 7.2], [3.55, 6.14, 8.58], [1.72, 11.28, 10.03], [3.54, 8.12, 10.03], [5.37, 11.28, 10.03], [0.0, 8.19, 10.1], [3.54, 6.14, 12.97], [5.36, 9.18, 13.01], [0.0, 6.19, 13.01], [1.73, 9.18, 13.01], [0.0, 8.18, 14.42], [1.73, 7.19, 15.83], [0.0, 10.18, 15.83], [5.36, 7.19, 15.83], [3.54, 10.23, 15.87], [0.0, 8.18, 18.76], [1.82, 11.23, 18.8], [3.54, 8.23, 18.8], [5.27, 11.23, 18.8], [3.54, 10.23, 20.21], [5.27, 9.23, 21.62], [3.54, 12.22, 21.62], [1.82, 9.23, 21.62], [3.54, 6.14, 21.65], [3.54, 10.24, 24.51], [1.82, 7.05, 24.54], [7.07, 10.28, 24.76], [5.3, 7.03, 24.58], [3.54, 6.21, 26.09], [1.77, 11.41, 27.55], [3.53, 8.33, 27.2], [5.41, 11.43, 27.64], [0.02, 8.21, 27.23], [5.32, 2.03, 46.55], [1.77, 2.56, 46.54], [1.78, 4.58, 45.17], [5.32, 0.02, 45.18], [5.32, 3.07, 45.32], [1.78, 1.53, 45.31], [4.03, 4.09, 45.38], [3.07, 0.51, 45.37], [6.61, 4.09, 45.36], [0.49, 0.51, 45.35], [1.79, 2.48, 43.96], [5.3, 2.13, 43.96], [1.78, 5.13, 42.92], [5.31, 5.61, 42.93], [5.31, 1.56, 41.65], [1.78, 3.05, 41.65], [1.76, 12.27, 41.62], [5.34, 4.62, 41.62], [0.48, 1.0, 41.66], [6.62, 3.61, 41.66], [3.07, 0.96, 41.6], [4.03, 3.65, 41.59], [5.4, 5.59, 40.31], [1.7, 5.16, 40.31], [5.24, 2.09, 39.34], [1.86, 2.52, 39.34], [1.79, 4.63, 38.0], [5.31, 12.26, 38.0], [5.34, 3.05, 38.0], [1.76, 1.56, 38.0], [4.06, 4.04, 38.0], [3.04, 0.57, 38.0], [6.65, 4.05, 38.01], [0.45, 0.56, 38.0], [1.85, 2.52, 36.67], [5.24, 2.09, 36.67], [1.7, 5.16, 35.69], [5.4, 5.59, 35.69], [5.31, 1.55, 34.37], [1.79, 3.05, 34.37], [1.75, 12.27, 34.38], [5.35, 4.62, 34.38], [0.47, 1.0, 34.35], [6.62, 3.6, 34.36], [3.06, 0.97, 34.4], [4.04, 3.64, 34.39], [5.34, 5.61, 33.08], [1.81, 5.14, 33.08], [5.42, 2.11, 32.08], [1.7, 2.49, 32.08], [1.76, 4.6, 30.77], [5.35, 12.28, 30.77], [5.3, 3.07, 30.76], [1.8, 1.54, 30.75], [4.02, 4.09, 30.85], [3.08, 0.5, 30.81], [6.6, 4.07, 30.57], [0.5, 0.54, 30.59], [1.94, 2.56, 29.51], [5.15, 2.05, 29.51], [5.32, 8.17, 46.55], [1.77, 8.7, 46.54], [1.78, 10.72, 45.17], [5.32, 6.15, 45.18], [5.32, 9.2, 45.32], [1.78, 7.67, 45.31], [4.03, 10.23, 45.38], [3.07, 6.65, 45.37], [6.61, 10.22, 45.36], [0.49, 6.65, 45.35], [1.79, 8.62, 43.96], [5.3, 8.27, 43.96], [1.78, 11.27, 42.92], [5.31, 11.75, 42.93], [5.31, 7.7, 41.65], [1.78, 9.18, 41.65], [1.76, 6.13, 41.62], [5.34, 10.76, 41.62], [0.48, 7.14, 41.66], [6.62, 9.75, 41.66], [3.07, 7.1, 41.6], [4.03, 9.78, 41.59], [5.4, 11.73, 40.31], [1.7, 11.3, 40.31], [5.24, 8.23, 39.34], [1.86, 8.66, 39.34], [1.79, 10.76, 38.0], [5.31, 6.12, 38.0], [5.34, 9.18, 38.0], [1.76, 7.7, 38.0], [4.06, 10.18, 38.0], [3.04, 6.71, 38.0], [6.65, 10.19, 38.01], [0.45, 6.7, 38.0], [1.85, 8.66, 36.67], [5.24, 8.23, 36.67], [1.7, 11.3, 35.69], [5.4, 11.72, 35.69], [5.31, 7.69, 34.37], [1.78, 9.19, 34.37], [1.77, 6.13, 34.38], [5.32, 10.76, 34.38], [0.49, 7.14, 34.33], [6.6, 9.74, 34.32], [3.07, 7.11, 34.43], [4.02, 9.78, 34.43], [5.27, 11.75, 33.08], [1.77, 11.27, 33.08], [5.17, 8.24, 32.08], [1.89, 8.63, 32.07], [1.79, 10.74, 30.77], [5.29, 6.14, 30.77], [5.33, 9.21, 30.76], [1.75, 7.67, 30.75], [4.04, 10.21, 30.54], [3.05, 6.67, 30.56], [6.61, 10.23, 30.88], [0.47, 6.64, 30.84], [1.59, 8.69, 29.51], [5.51, 8.19, 29.52]], "largest_force_eV_per_A": 0.057}, "run_times": ["structure search with the learned potential PET-MAD and D3 (192 atoms): 460 s on 16 vCPUs (Intel Xeon).", "r²SCAN+rVV10 potentials and edges of a bulk crystal in our DFT code, 2 runs (9 to 12 atoms): 6 to 10 s each on 16 vCPUs (AMD EPYC, Intel Xeon).", "HSE06 band edges of a bulk crystal in our DFT code, 2 runs (9 to 12 atoms): 7 to 11 s each on 16 vCPUs (AMD EPYC, Intel Xeon).", "r²SCAN+rVV10 relaxation of a slab in our DFT code, 3 runs (72 to 192 atoms): 51 to 197 s each on 16 vCPUs (AMD EPYC, Intel Xeon).", "r²SCAN+rVV10 single point of a slab in our DFT code, 3 runs (72 to 192 atoms): 71 to 345 s each on 16 vCPUs (Intel Xeon)."]}